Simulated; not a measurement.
{"material": "F-43m ScPdSb(110) on Pnma La₂TiO₅(001)", "family": "junctions of semiconductors and insulators", "design": {"substrate": "La2TiO5", "film": "ScPdSb", "fit": 1}, "method": "One abrupt interface between two stoichiometric slabs in vacuum, at 0 K, with the film strained to the substrate. Indices are on the axes of each space group's standard setting. Each crystal was relaxed beforehand in r²SCAN+rVV10 in VASP. The learned potential PET-MAD ranked its faces and endings, and with D3 chose the arrangement, and but for magnetic metals and some other magnets set the film's thinning and inner displacements and each slab's far face, which DFT holds as they are. r²SCAN+rVV10 in our DFT code (PAW, 480 eV, dipole correction) relaxed up to 6 Å on each side of the interface, and the same atoms of each slab alone, for up to three pairs of endings. The values are those of the pair with the highest work of separation less the cost of its two cuts, which is the potential's less what the bare slabs gain in DFT. Band edges are those of the unstrained bulk crystals in HSE06, plus any spin–orbit shift from r²SCAN in VASP, lined up by the atoms' potentials in each slab's middle, and followed to the interface along any field there.", "check_against_measurements": {"summary": "The valence offsets were compared with published measurements on 103 pairs, whatever face was measured, and the conduction offsets on 40, many of them derived from measured gaps. They were 0.91 and 0.93 eV off (root mean square). Half of the valence offsets were within 0.38 eV, but 19 missed by over 1 eV, and the worst by 3.9 eV. Sorted afterwards, those with a face that is said to be made neutral by a partly filled plane, or with a warning of a field, did no better than predicting no change, and those with a gap of over 6 eV were about 1.2 eV off. The work and the dipole are unchecked. About a fifth of the library was added after this comparison: most of its magnets, ordered alloys and semimetals, every crystal of over 24 atoms, and those with Pr, Nd or a noble gas.", "properties": {"valence offset": {"bar": "missed, with a mean error in a change of 0.92 eV, against a bar of 0.35 and 1.76 for predicting no change", "least_change_taken_as_resolved": "0.95 eV"}, "conduction offset": {"bar": "missed, with a mean error in a change of 0.70 eV, against a bar of 0.35 and 1.42 for predicting no change", "least_change_taken_as_resolved": "0.95 eV"}}}, "known_limit": "Our DFT code often warns that a k-mesh, which is shifted off Γ, lacks the crystal's symmetry. For 107 bulk crystals with that warning, the HSE06 gaps were within 0.1 eV of VASP's. Its effect on the slabs is untested.", "warnings": ["Only those faces of La₂TiO₅ that have small cells were tried, so it may have one of lower energy.", "Nothing tests how far the two crystals would react in time, or whether this interface could be grown. Other faces, endings or oxygen contents can give very different values."], "caution": "Some of these results are doubtful; see the notes after them.", "substrate": {"formula": "La2TiO5", "space_group": "Pnma", "lattice_lengths_A": [10.996, 3.919, 11.378], "face": "(001)", "cells_in_the_ending": 1, "outer_planes_before_relaxing": "O, La at 0.3 Å, TiO₂ at 1.0 Å, O at 1.5 Å", "on_the_relaxed_bare_face": "each element's outermost atom lies at a depth of 0.0 Å for O, 0.4 Å for La and 0.9 Å for Ti", "hse06_gap_eV": 5.09, "r2scan_rvv10_gap_without_spin_orbit_coupling_eV": 3.82, "spin_orbit_coupling_included": true, "bare_ionisation_energy_eV": 6.31, "bare_electron_affinity_eV": 1.21}, "film": {"formula": "ScPdSb", "space_group": "F-43m", "lattice_lengths_A": [6.328, 6.328, 6.328], "face": "(110)", "cells_in_the_ending": 1, "outer_planes_before_relaxing": "ScPdSb, ScPdSb at 2.2 Å", "on_the_relaxed_bare_face": "each element's outermost atom lies at a depth of 0.0 Å for Sb, 0.2 Å for Sc and 0.3 Å for Pd", "note": "The lattice lengths are the unstrained crystal's, and the bare levels the strained film's.", "hse06_gap_eV": 0.4, "r2scan_rvv10_gap_without_spin_orbit_coupling_eV": 0.33, "spin_orbit_coupling_included": true, "bare_ionisation_energy_eV": 3.99, "bare_electron_affinity_eV": 3.59}, "fit": "3 cells of ScPdSb(110) on 2 of La₂TiO₅(001), with [1-1-2] along [010], in 86.2 Å² and 218 atoms; the film is strained by +1.1% and +0.3% in the plane and −0.5% along its normal", "values": {"valence_offset_eV": 4.17, "conduction_offset_eV": -0.52, "work_of_separation_J_per_m2": 1.42, "shortest_distance_across_A": 2.01, "interface_dipole_eV": 1.86, "alignment": "straddling (type I), with the lower conduction edge in ScPdSb and the higher valence edge in ScPdSb"}, "standard_errors": {}, "definitions": {"valence_offset_eV": "The film's valence edge less the substrate's.", "conduction_offset_eV": "The film's conduction edge less the substrate's.", "work_of_separation_J_per_m2": "The energy to part the interface into two relaxed slabs, with the film still strained.", "shortest_distance_across_A": "The shortest distance between an atom of the substrate and one of the film.", "interface_dipole_eV": "How far joining raises the film's levels against the substrate's, from where a common vacuum level puts them."}, "search": ["the learned potential PET-MAD, with D3's dispersion, relaxed 48 placings of 3 pairs of endings, and has a work of separation of 1.58 J/m² for this one", "La₂TiO₅ ends, before relaxing and in one cell of its face, in O, La at 0.3 Å, TiO₂ at 1.0 Å, O at 1.5 Å", "ScPdSb ends, before relaxing and in one cell of its face, in ScPdSb, ScPdSb at 2.2 Å"], "other_endings": ["in the same DFT with La₂TiO₅ ending in La, O at 0.3 Å, TiO₂ at 2.0 Å, O at 2.6 Å, which ranks 0.48 J/m² behind: valence offset +3.37 eV, conduction offset −1.33 eV, dipole +1.94 eV and work of separation 0.99 J/m², with a bare ionisation energy of 5.42 eV for La₂TiO₅ and Sc–O nearest across (its joined cell's furthest atom, of O, moved 3.78 Å; less sure, for a rearranged joined cell, a rearranged bare slab and the start of a reaction or of mixing)", "in the same DFT with La₂TiO₅ ending in O, La at 0.5 Å, O at 0.8 Å, TiO at 2.6 Å (the cut goes through a plane of TiO₂, and leaves it partly filled, with O), which ranks 0.50 J/m² behind: valence offset +4.36 eV, conduction offset −0.34 eV, dipole +1.87 eV and work of separation 1.02 J/m², with a bare ionisation energy of 6.47 eV for La₂TiO₅ and Sc–O nearest across (its joined cell's furthest atom, of O, moved 4.49 Å; less sure, for a rearranged joined cell and a rearranged bare slab)"], "bonding": "shortest distance across 2.01 Å (Sc–O, the film's atom first); contacts within 1.17 times their covalent radii and 0.7 Å of both atoms' shortest: Sc–O 4.6 per nm² at 2.01–2.10 Å, Sb–O 1.2 per nm² at 2.25 Å, Pd–O 1.2 per nm² at 2.39 Å, Pd–Ti 1.2 per nm² at 2.71 Å, Pd–La 2.3 per nm² at 3.07–3.62 Å, Sb–Ti 2.3 per nm² at 3.13–3.29 Å, Sb–La 1.2 per nm² at 3.59 Å", "structure": {"cell_A": [[7.839, 0.0, 0.0], [0.0, 10.996, 0.0], [0.0, 0.0, 57.6]], "symbols": "O La O O Ti O La O O La O Ti O O La O O La O O Ti O La O O La O Ti O O La O O La O O Ti O La O O La O Ti O O La O O La O O Ti O La O O La O Ti O O La O O La O O Ti O La O O La O Ti O O La O O La O O Ti O La O O La O Ti O O La O O La O O Ti O La O O La O Ti O O La O O La O O Ti O La O O La O Ti O O La O Sc Pd Sb Sc Pd Sb Sc Pd Sb Sc Pd Sb Sc Pd Sb Sc Pd Sb Sc Pd Sb Sc Pd Sb Sc Pd Sb Sc Pd Sb Sc Pd Sb Sc Pd Sb Sc Pd Sb Sc Pd Sb Sc Pd Sb Sc Pd Sb Sc Pd Sb Sc Pd Sb Sc Pd Sb Sc Pd Sb Sc Pd Sb Sc Pd Sb Sc Pd Sb Sc Pd Sb Sc Pd Sb Sc Pd Sb Sc Pd Sb Sc Pd Sb Sc Pd Sb Sc Pd Sb", "substrate_atoms": 128, "positions_from_the_learned_potential_A": [[2.94, 2.51, 7.01], [0.98, 3.83, 7.24], [2.94, 5.24, 7.88], [2.95, 8.78, 7.58], [0.97, 8.96, 8.01], [0.98, 10.55, 8.72], [2.94, 1.13, 8.92], [0.98, 2.5, 9.14], [0.98, 7.91, 9.44], [2.94, 6.41, 9.75], [0.98, 5.17, 10.53], [0.99, 3.42, 10.82], [2.94, 2.94, 10.83], [2.94, 10.93, 11.08], [0.98, 9.54, 11.51], [2.94, 8.01, 11.82], [0.98, 3.0, 12.6], [2.94, 1.49, 12.91], [0.98, 0.09, 13.38], [0.98, 8.11, 13.63], [2.94, 7.63, 13.67], [2.94, 5.91, 14.15], [0.98, 4.45, 14.65], [2.94, 3.09, 14.82], [2.94, 8.59, 15.3], [0.98, 9.94, 15.46], [2.94, 0.41, 15.97], [2.94, 2.13, 16.45], [0.98, 2.61, 16.49], [0.98, 5.59, 16.74], [2.94, 6.99, 17.21], [0.98, 8.5, 17.51], [2.94, 2.49, 18.29], [0.98, 4.0, 18.6], [2.94, 5.41, 19.07], [2.94, 8.38, 19.32], [0.98, 8.87, 19.36], [0.98, 10.59, 19.84], [2.94, 1.05, 20.34], [0.98, 2.41, 20.51], [0.98, 7.91, 20.99], [2.94, 6.55, 21.15], [0.98, 5.09, 21.66], [0.98, 3.37, 22.14], [2.94, 2.88, 22.17], [2.94, 10.9, 22.43], [0.98, 9.5, 22.9], [2.94, 7.99, 23.2], [0.99, 3.02, 24.05], [2.95, 1.43, 24.34], [1.01, 0.08, 24.68], [1.0, 8.18, 25.04], [2.84, 7.62, 25.04], [2.64, 5.97, 25.82], [0.94, 4.27, 26.12], [3.17, 3.27, 26.55], [3.2, 8.71, 26.44], [1.02, 9.94, 26.79], [2.85, 0.57, 26.9], [2.75, 2.09, 27.89], [0.93, 2.46, 27.75], [0.66, 5.54, 28.45], [2.94, 6.56, 28.31], [1.49, 8.43, 28.77], [6.86, 2.51, 7.01], [4.9, 3.83, 7.24], [6.86, 5.24, 7.88], [6.87, 8.78, 7.58], [4.89, 8.96, 8.01], [4.9, 10.55, 8.72], [6.86, 1.13, 8.92], [4.9, 2.5, 9.14], [4.9, 7.91, 9.44], [6.86, 6.41, 9.75], [4.9, 5.17, 10.53], [4.91, 3.42, 10.82], [6.86, 2.94, 10.83], [6.86, 10.93, 11.08], [4.9, 9.54, 11.51], [6.86, 8.01, 11.82], [4.9, 3.0, 12.6], [6.86, 1.49, 12.91], [4.9, 0.09, 13.38], [4.9, 8.11, 13.63], [6.86, 7.63, 13.67], [6.86, 5.91, 14.15], [4.9, 4.45, 14.65], [6.86, 3.09, 14.82], [6.86, 8.59, 15.3], [4.9, 9.94, 15.46], [6.86, 0.41, 15.97], [6.86, 2.13, 16.45], [4.9, 2.61, 16.49], [4.9, 5.59, 16.74], [6.86, 6.99, 17.21], [4.9, 8.5, 17.51], [6.86, 2.49, 18.29], [4.9, 4.0, 18.6], [6.86, 5.41, 19.07], [6.86, 8.38, 19.32], [4.9, 8.87, 19.36], [4.9, 10.59, 19.84], [6.86, 1.05, 20.34], [4.9, 2.41, 20.51], [4.9, 7.91, 20.99], [6.86, 6.55, 21.15], [4.9, 5.09, 21.66], [4.9, 3.37, 22.14], [6.86, 2.88, 22.17], [6.86, 10.9, 22.43], [4.9, 9.5, 22.9], [6.86, 7.99, 23.2], [4.89, 2.95, 23.97], [6.85, 1.43, 24.31], [4.88, 10.97, 24.8], [4.91, 7.26, 24.83], [6.74, 7.58, 24.96], [7.11, 5.95, 25.66], [4.87, 4.79, 25.58], [6.61, 3.18, 26.36], [6.64, 8.73, 26.46], [4.87, 10.32, 27.13], [6.95, 0.51, 26.74], [6.89, 1.99, 27.7], [5.1, 1.74, 28.35], [4.96, 5.78, 27.62], [6.76, 6.98, 28.04], [4.24, 8.44, 29.22], [6.54, 9.28, 50.31], [3.93, 8.37, 50.32], [3.92, 0.14, 50.59], [2.66, 9.25, 48.26], [0.05, 8.32, 48.19], [5.3, 7.4, 48.22], [6.59, 9.24, 46.0], [3.97, 8.32, 46.0], [3.99, 0.07, 46.0], [2.67, 9.24, 43.77], [0.05, 8.32, 43.77], [5.29, 7.4, 43.77], [6.59, 9.24, 41.55], [3.97, 8.32, 41.55], [3.99, 0.07, 41.54], [2.67, 9.24, 39.32], [0.05, 8.32, 39.32], [5.29, 7.4, 39.32], [6.59, 9.24, 37.1], [3.97, 8.32, 37.1], [3.99, 0.07, 37.09], [2.64, 9.25, 34.9], [0.06, 8.32, 34.87], [5.29, 7.41, 34.9], [6.57, 9.34, 32.72], [3.91, 8.34, 32.74], [3.96, 0.07, 32.62], [2.62, 9.25, 30.25], [7.81, 8.43, 30.56], [5.39, 7.42, 30.79], [1.32, 1.95, 50.31], [6.54, 1.04, 50.32], [6.54, 3.81, 50.59], [5.27, 1.92, 48.26], [2.66, 0.99, 48.19], [0.08, 0.07, 48.22], [1.36, 1.91, 46.0], [6.59, 0.99, 46.0], [6.6, 3.74, 46.0], [5.28, 1.91, 43.77], [2.67, 0.99, 43.77], [0.07, 0.07, 43.77], [1.36, 1.91, 41.55], [6.59, 0.99, 41.55], [6.6, 3.74, 41.54], [5.28, 1.91, 39.32], [2.67, 0.99, 39.32], [0.07, 0.07, 39.32], [1.36, 1.91, 37.1], [6.59, 0.99, 37.1], [6.6, 3.74, 37.09], [5.27, 1.9, 34.87], [2.66, 0.98, 34.87], [0.06, 0.09, 34.88], [1.34, 1.88, 32.64], [6.56, 1.02, 32.65], [6.63, 3.73, 32.65], [5.18, 1.91, 30.36], [2.61, 0.95, 30.42], [7.8, 0.25, 30.3], [3.93, 5.62, 50.31], [1.31, 4.71, 50.32], [1.31, 7.47, 50.59], [0.04, 5.58, 48.26], [5.28, 4.66, 48.19], [2.69, 3.74, 48.22], [3.97, 5.57, 46.0], [1.36, 4.66, 46.0], [1.37, 7.4, 46.0], [0.05, 5.57, 43.77], [5.28, 4.66, 43.77], [2.68, 3.74, 43.77], [3.97, 5.57, 41.55], [1.36, 4.66, 41.55], [1.37, 7.4, 41.54], [0.05, 5.57, 39.32], [5.28, 4.66, 39.32], [2.68, 3.74, 39.32], [3.97, 5.57, 37.1], [1.36, 4.66, 37.1], [1.37, 7.4, 37.09], [0.06, 5.58, 34.88], [5.3, 4.65, 34.88], [2.7, 3.72, 34.92], [3.95, 5.55, 32.74], [1.4, 4.61, 32.73], [1.36, 7.39, 32.61], [0.26, 5.27, 30.4], [5.35, 4.76, 30.54], [2.79, 3.73, 30.47]], "relaxed_positions_A": [[2.94, 2.51, 7.01], [0.98, 3.83, 7.24], [2.94, 5.24, 7.88], [2.95, 8.78, 7.58], [0.97, 8.96, 8.01], [0.98, 10.55, 8.72], [2.94, 1.13, 8.92], [0.98, 2.5, 9.14], [0.98, 7.91, 9.44], [2.94, 6.41, 9.75], [0.98, 5.17, 10.53], [0.99, 3.42, 10.82], [2.94, 2.94, 10.83], [2.94, 10.93, 11.08], [0.98, 9.54, 11.51], [2.94, 8.01, 11.82], [0.98, 3.0, 12.6], [2.94, 1.49, 12.91], [0.98, 0.09, 13.38], [0.98, 8.11, 13.63], [2.94, 7.63, 13.67], [2.94, 5.91, 14.15], [0.98, 4.45, 14.65], [2.94, 3.09, 14.82], [2.94, 8.59, 15.3], [0.98, 9.94, 15.46], [2.94, 0.41, 15.97], [2.94, 2.13, 16.45], [0.98, 2.61, 16.49], [0.98, 5.59, 16.74], [2.94, 6.99, 17.21], [0.98, 8.5, 17.51], [2.94, 2.49, 18.29], [0.98, 4.0, 18.6], [2.94, 5.41, 19.07], [2.94, 8.38, 19.32], [0.98, 8.87, 19.36], [0.98, 10.59, 19.84], [2.94, 1.05, 20.34], [0.98, 2.41, 20.51], [0.98, 7.91, 20.99], [2.94, 6.55, 21.15], [0.98, 5.09, 21.66], [0.98, 3.37, 22.14], [2.94, 2.88, 22.17], [2.94, 10.9, 22.43], [0.98, 9.5, 22.9], [2.94, 7.99, 23.2], [0.99, 3.03, 24.04], [2.96, 1.43, 24.37], [1.0, 0.08, 24.66], [1.0, 8.14, 25.05], [2.85, 7.58, 25.04], [2.65, 5.94, 25.85], [0.96, 4.24, 26.17], [3.17, 3.26, 26.56], [3.21, 8.7, 26.4], [1.03, 9.91, 26.76], [2.86, 0.56, 26.82], [2.78, 2.0, 27.91], [0.94, 2.38, 27.8], [0.63, 5.51, 28.44], [2.94, 6.58, 28.33], [1.47, 8.44, 28.71], [6.86, 2.51, 7.01], [4.9, 3.83, 7.24], [6.86, 5.24, 7.88], [6.87, 8.78, 7.58], [4.89, 8.96, 8.01], [4.9, 10.55, 8.72], [6.86, 1.13, 8.92], [4.9, 2.5, 9.14], [4.9, 7.91, 9.44], [6.86, 6.41, 9.75], [4.9, 5.17, 10.53], [4.91, 3.42, 10.82], [6.86, 2.94, 10.83], [6.86, 10.93, 11.08], [4.9, 9.54, 11.51], [6.86, 8.01, 11.82], [4.9, 3.0, 12.6], [6.86, 1.49, 12.91], [4.9, 0.09, 13.38], [4.9, 8.11, 13.63], [6.86, 7.63, 13.67], [6.86, 5.91, 14.15], [4.9, 4.45, 14.65], [6.86, 3.09, 14.82], [6.86, 8.59, 15.3], [4.9, 9.94, 15.46], [6.86, 0.41, 15.97], [6.86, 2.13, 16.45], [4.9, 2.61, 16.49], [4.9, 5.59, 16.74], [6.86, 6.99, 17.21], [4.9, 8.5, 17.51], [6.86, 2.49, 18.29], [4.9, 4.0, 18.6], [6.86, 5.41, 19.07], [6.86, 8.38, 19.32], [4.9, 8.87, 19.36], [4.9, 10.59, 19.84], [6.86, 1.05, 20.34], [4.9, 2.41, 20.51], [4.9, 7.91, 20.99], [6.86, 6.55, 21.15], [4.9, 5.09, 21.66], [4.9, 3.37, 22.14], [6.86, 2.88, 22.17], [6.86, 10.9, 22.43], [4.9, 9.5, 22.9], [6.86, 7.99, 23.2], [4.89, 2.97, 23.97], [6.84, 1.42, 24.33], [4.89, 10.97, 24.77], [4.91, 7.21, 24.84], [6.75, 7.55, 24.97], [7.12, 5.92, 25.67], [4.88, 4.75, 25.66], [6.65, 3.13, 26.34], [6.62, 8.71, 26.44], [4.84, 10.28, 27.18], [6.94, 0.46, 26.75], [6.9, 1.94, 27.71], [5.12, 1.8, 28.35], [4.97, 5.73, 27.7], [6.77, 7.01, 28.06], [4.26, 8.5, 29.13], [6.52, 9.29, 50.34], [3.91, 8.38, 50.36], [3.9, 0.15, 50.62], [2.64, 9.26, 48.29], [0.03, 8.33, 48.23], [5.28, 7.41, 48.26], [6.57, 9.25, 46.03], [3.95, 8.33, 46.03], [3.97, 0.08, 46.03], [2.65, 9.25, 43.81], [0.03, 8.33, 43.81], [5.27, 7.41, 43.81], [6.57, 9.25, 41.58], [3.95, 8.33, 41.58], [3.97, 0.08, 41.58], [2.65, 9.25, 39.36], [0.03, 8.33, 39.36], [5.27, 7.41, 39.36], [6.57, 9.25, 37.13], [3.95, 8.33, 37.13], [3.97, 0.08, 37.13], [2.63, 9.26, 34.92], [0.04, 8.34, 34.91], [5.28, 7.42, 34.93], [6.58, 9.35, 32.72], [3.93, 8.34, 32.75], [3.92, 0.07, 32.67], [2.64, 9.31, 30.2], [7.83, 8.39, 30.58], [5.36, 7.46, 30.79], [1.3, 1.96, 50.34], [6.52, 1.05, 50.36], [6.52, 3.82, 50.62], [5.25, 1.93, 48.29], [2.64, 1.0, 48.23], [0.06, 0.08, 48.26], [1.34, 1.92, 46.03], [6.57, 1.0, 46.03], [6.58, 3.75, 46.03], [5.26, 1.92, 43.81], [2.65, 1.0, 43.81], [0.05, 0.08, 43.81], [1.34, 1.92, 41.58], [6.57, 1.0, 41.58], [6.58, 3.75, 41.58], [5.26, 1.92, 39.36], [2.65, 1.0, 39.36], [0.05, 0.08, 39.36], [1.34, 1.92, 37.13], [6.57, 1.0, 37.13], [6.58, 3.75, 37.13], [5.24, 1.91, 34.9], [2.64, 1.0, 34.92], [0.04, 0.1, 34.92], [1.33, 1.87, 32.65], [6.53, 1.03, 32.72], [6.6, 3.73, 32.65], [5.13, 1.84, 30.36], [2.62, 0.93, 30.39], [7.78, 0.22, 30.37], [3.91, 5.63, 50.34], [1.29, 4.72, 50.36], [1.29, 7.48, 50.62], [0.02, 5.59, 48.29], [5.26, 4.67, 48.23], [2.67, 3.75, 48.26], [3.95, 5.58, 46.03], [1.34, 4.67, 46.03], [1.35, 7.41, 46.03], [0.03, 5.58, 43.81], [5.26, 4.67, 43.81], [2.66, 3.75, 43.81], [3.95, 5.58, 41.58], [1.34, 4.67, 41.58], [1.35, 7.41, 41.58], [0.03, 5.58, 39.36], [5.26, 4.67, 39.36], [2.66, 3.75, 39.36], [3.95, 5.58, 37.13], [1.34, 4.67, 37.13], [1.35, 7.41, 37.13], [0.04, 5.59, 34.91], [5.28, 4.66, 34.9], [2.68, 3.73, 34.95], [3.92, 5.56, 32.73], [1.35, 4.63, 32.78], [1.37, 7.41, 32.65], [0.28, 5.3, 30.42], [5.34, 4.79, 30.54], [2.78, 3.74, 30.51]], "largest_force_eV_per_A": 0.064}, "notes_on_the_results": {"warnings": ["The slab of La₂TiO₅ carries a field, by which its levels are put 0.17 eV lower at the interface than in its middle. The values are less sure for that."]}, "run_times": ["structure search with the learned potential PET-MAD and D3 (218 atoms): 1,052 s on 16 vCPUs (AMD EPYC).", "r²SCAN+rVV10 potentials and edges of a bulk crystal in our DFT code, 2 runs (3 to 32 atoms): 9 to 10 s each on 16 vCPUs (AMD EPYC, Intel Xeon).", "HSE06 band edges of a bulk crystal in our DFT code (32 atoms): 17 s on 60 vCPUs (AMD EPYC).", "HSE06 band edges of a bulk crystal in our DFT code (3 atoms): 9 s on 16 vCPUs (AMD EPYC).", "r²SCAN+rVV10 relaxation of a slab in our DFT code, 8 runs (90 to 218 atoms): 131 to 4,315 s each on 16 vCPUs (AMD EPYC).", "r²SCAN+rVV10 single point of a slab in our DFT code, 6 runs (90 to 218 atoms): 118 to 952 s each on 16 vCPUs (AMD EPYC).", "r²SCAN+rVV10 single point of a slab in our DFT code (218 atoms): 594 s on 60 vCPUs (AMD EPYC).", "r²SCAN+rVV10 single point of a slab in our DFT code, with no result as it stopped with an error, 2 runs: 1,444 to 1,457 s each on 16 vCPUs (AMD EPYC)."]}